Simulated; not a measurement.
{"formula": "Ba3SiO", "space_group": "Imma", "property": "orbital make-up of the electronic states", "method": {"name": "r²SCAN+rVV10, with Löwdin's projections of the states", "program": "our DFT code", "known_error": "In our tests on 61 crystals, our DFT code and VASP agreed within 0.05 eV on a centre and 1 point on a share nine times in ten, but another choice of orbitals often changes a share by 10 to 60% of itself, and typically moves a centre by 0.1 eV, or by 0.3 for an early metal's d and 0.7 for a metal's p."}, "notes": ["Our DFT code projects the states on free atoms' orbitals, made orthogonal by Löwdin's method, and our own script averages over energy, so counts and shares are approximate.", "A shell's centre is the mean energy of the middle 80% of its filled states, over all its element's atoms, and its marks are the means around their 10% and 90% points. Its count includes its share of the bonds, so a formally empty shell has one too.", "What a shell has below the lowest energy that is counted, as in the 2s bands of N, O and F, is left out, so its count can be short.", "Energies are from the valence-band top, and states are counted down to −12 eV, or −17 for Ba 5p. A shell may have gaps between its marks, so its centre is a mean and needn't be a level. Weight in a distant band can pull a mark far out, and the centre too.", "The shares of the highest filled and the lowest empty state are means over any states that are degenerate with them. Those within 0.3 eV can differ, since a flatter band nearby can outweigh that state.", "The rest of the states lies in shells that aren't named, such as most elements' outer s, or in no orbital, as between the atoms. Most metals' empty p shells aren't projected on, so their neighbours' counts and shares take in part of that weight.", "The empty d shell of Ba is projected on for the shares, and not for the counts.", "The d shell of Ba is wide enough to take in part of the neighbours' states, so its weight in the filled states can be too high.", "These states are calculated without spin–orbit coupling, which would split Ba 5p."], "caution": "The crystal's structure or ground state is in some doubt; see the notes after the results.", "values": {"filled_shells": {"Ba 5p": {"electrons_per_atom": 5.9, "centre_eV": -13.93, "lower_mark_eV": -14.5, "upper_mark_eV": -13.5}, "Si 3p": {"electrons_per_atom": 4.2, "centre_eV": -0.98, "lower_mark_eV": -1.6, "upper_mark_eV": -0.5}, "O 2p": {"electrons_per_atom": 5.3, "centre_eV": -3.72, "lower_mark_eV": -4.3, "upper_mark_eV": -3.1}}, "shares_within_0.3_eV_of_the_valence_band_top_percent": {"Si 3p": 72, "Ba 5d": 20, "the rest": 8}, "shares_within_0.3_eV_of_the_conduction_band_bottom_percent": {"Ba 5d": 86, "Si 3p": 6, "the rest": 7}, "shares_of_the_highest_filled_state_percent": {"Si 3p": 77, "Ba 5d": 16, "O 2p": 1, "the rest": 6}, "shares_of_the_lowest_empty_state_percent": {"Ba 5d": 89, "Si 3p": 4, "the rest": 7}}, "structure": {"cell": {"a": 7.521, "b": 10.699, "c": 7.541}, "sites": [["Ba", "4e", 0, 0.25, 0.0781], ["Ba", "8g", 0.25, 0.5404, 0.25], ["Si", "4e", 0, 0.25, 0.5104], ["O", "4a", 0, 0, 0]], "relaxed_in": "r²SCAN+rVV10", "starting_structure": "a guess, made by putting other elements into another crystal's structure, and relaxing or resizing it with learned potentials"}, "ground_state": {"method": "r²SCAN+rVV10", "program": "our DFT code", "energy_above_hull_meV_per_atom": 0, "magnetic_order": "none"}, "notes_on_the_results": {"notes": ["The highest energy at which Ba 5p holds most of the states is −13.39 eV, and the next band begins 6.65 eV above that.", "The remaining notes are on the crystal's structure and ground state.", "In r²SCAN+rVV10, a gap as narrow as this crystal's is often half the real one, or less."]}, "run_times": {"this_property": ["Our DFT code, r²SCAN+rVV10 single point with density of states, 2 runs (10 atoms, 6×6×6 k-mesh, 11×11×11 k-mesh for the density of states): 24 to 27 s each on 16 vCPUs (AMD EPYC).", "Of these, the runs added for the analysis of the shells (methods run: r²SCAN+rVV10) used 6.4 vCPU-minutes.", "Of these, the runs added for the analysis of the band edges (methods run: r²SCAN+rVV10) used 7.2 vCPU-minutes.", "A calculation may also rest on runs that weren't added for it."]}}